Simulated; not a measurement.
{"formula": "Zr3Rh4Cu", "space_group": "Pmmm", "property": "orbital make-up of the electronic states", "method": {"name": "r²SCAN, with Löwdin's projections of the states", "program": "our DFT code", "known_error": "In our tests on 61 crystals, our DFT code and VASP agreed within 0.05 eV on a centre and 1 point on a share nine times in ten, but another choice of orbitals often changes a share by 10 to 60% of itself, and typically moves a centre by 0.1 eV, or by 0.3 for an early metal's d and 0.7 for a metal's p."}, "notes": ["Our DFT code projects the states on free atoms' orbitals, made orthogonal by Löwdin's method, and our own script averages over energy, so counts and shares are approximate.", "A shell's centre is the mean energy of the middle 80% of its filled states, over all its element's atoms, and its marks are the means around their 10% and 90% points. Its count includes its share of the bonds, so a formally empty shell has one too.", "Energies are from the Fermi level, and states are counted down to −12 eV, or −17 for Zr 4d. A shell may have gaps between its marks, so its centre is a mean and needn't be a level. Weight in a distant band can pull a mark far out, and the centre too.", "Densities of states are of both spins, and are converged to about 5%, except beside narrow peaks and in dips. Those at the Fermi level are averaged over about 0.1 eV, so beside a steep edge they take in its tail.", "The rest of the states lies in shells that aren't named, such as most elements' outer s, or in no orbital, as between the atoms. Most metals' empty p shells aren't projected on, so their neighbours' counts and shares take in part of that weight."], "structure": {"cell": {"a": 3.553, "b": 4.226, "c": 8.683}, "sites": [["Zr", "1a", 0, 0, 0], ["Zr", "2r", 0, 0.5, 0.2773], ["Rh", "1f", 0.5, 0.5, 0], ["Rh", "1h", 0.5, 0.5, 0.5], ["Rh", "2s", 0.5, 0, 0.2558], ["Cu", "1c", 0, 0, 0.5]], "relaxed_in": "r²SCAN", "starting_structure": "a guess, made by putting other elements into another crystal's structure, and relaxing or resizing it with learned potentials"}, "values": {"filled_shells": {"Zr 4d": {"electrons_per_atom": 2.9, "centre_eV": -3.3, "lower_mark_eV": -5.0, "upper_mark_eV": -0.9}, "Rh 4d": {"electrons_per_atom": 8.3, "centre_eV": -3.14, "lower_mark_eV": -4.7, "upper_mark_eV": -1.5}, "Cu 3d": {"electrons_per_atom": 9.7, "centre_eV": -3.12, "lower_mark_eV": -4.4, "upper_mark_eV": -1.9}}, "states_at_the_fermi_level_per_eV_per_atom": 0.34, "mean_states_per_eV_per_atom_in_ranges_from_the_fermi_level": {"−1.5 to 0 eV": 0.46, "−0.3 to 0 eV": 0.33, "0 to 0.3 eV": 0.44, "0 to 1.5 eV": 0.89}, "shares_at_the_fermi_level_percent": {"Zr 4d": 39, "Rh 4d": 37, "Cu 3d": 2, "the rest": 22}, "states_at_the_fermi_level_per_eV_per_atom_of_its_element": {"Zr 4d": 0.36, "Rh 4d": 0.25, "Cu 3d": 0.052}}, "ground_state": {"method": "r²SCAN", "program": "our DFT code", "energy_above_hull_meV_per_atom": 18, "magnetic_order": "none"}, "notes_on_the_results": {"notes": ["Within 1.5 eV of the Fermi level the density of states, per eV and atom and averaged over about 0.1 eV, is highest (1.29) at +0.65 eV. Within 1.5 eV of the Fermi level it is lowest (0.32) at −0.10 eV."]}, "run_times": {"this_property": ["Our DFT code, r²SCAN single point with density of states (8 atoms, 360 k-points, 2,432-point k-mesh for the density of states): 29 s on 16 vCPUs (AMD EPYC)."]}}